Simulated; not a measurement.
{"material": "amorphous Al₆₂Si₃₈ oxynitride with 31% N", "family": "silicate, aluminate and oxynitride glasses", "design": {"Al": 62, "Mg": 0, "Sr": 0, "La": 0, "Y": 0, "Sc": 0, "Ta": 0, "Ti": 0, "nitrogen": 31}, "nominal_atomic_percent": {"Al": 25.17, "Si": 15.43, "O": 40.99, "N": 18.41}, "method": "One small cell of this glass, which a learned potential quenched from the melt. r²SCAN in the DFT code relaxed the atoms without spin, in a cell whose volume the potential had set, and HSE06 was run on the result. A gap lies between a cell's highest filled and lowest empty levels at Γ, so tail and defect states count. The formation energy is from the elements' crystals and O₂ and N₂ molecules, with no correction. The quench is many orders of magnitude faster than any real melt's, and the glass has no hydrogen or pores, so a deposited film may be denser or lighter. This composition may crystallise, unmix or lose nitrogen when it is really melted.", "check_against_measurements": "None of these values has been checked against measurements.", "atoms_in_the_cell": {"Al": 19, "N": 15, "O": 32, "Si": 13}, "shows_crystalline_order": false, "formation_energy_ev_per_atom": -2.37, "r2scan_gap_ev": 3.157, "hse06_gap_ev": 4.08, "relaxation": {"converged": true, "steps": 5, "energy_change_ev": -0.082, "largest_force_left_ev_per_angstrom": 0.031}, "structure_from_the_learned_potential": {"cubic_cell_side_angstrom": 9.801, "positions_angstrom": {"Al": [[5.937, 7.946, 8.466], [6.887, 3.534, 2.717], [2.189, 4.568, 4.34], [8.707, 6.601, 8.464], [2.18, 1.473, 3.792], [1.316, 2.848, 6.68], [2.954, 0.304, 6.374], [2.365, 8.335, 0.782], [2.721, 0.505, 8.823], [0.205, 6.771, 1.013], [9.769, 8.476, 5.853], [9.574, 2.261, 4.57], [6.706, 0.583, 2.942], [4.336, 1.317, 1.591], [4.419, 3.766, 9.505], [3.161, 5.711, 1.208], [5.7, 0.911, 8.523], [6.519, 5.712, 0.654], [4.771, 9.108, 4.126]], "N": [[3.655, 5.059, 5.302], [6.83, 1.516, 7.238], [9.53, 8.057, 4.125], [4.677, 4.51, 7.884], [0.482, 0.817, 3.678], [8.057, 3.161, 4.102], [0.053, 7.26, 7.271], [7.339, 4.182, 6.722], [5.101, 9.527, 2.341], [6.534, 7.371, 1.447], [8.162, 9.632, 2.107], [7.46, 4.24, 1.16], [1.583, 2.888, 4.855], [2.91, 2.203, 2.324], [6.837, 6.28, 8.609]], "O": [[6.204, 8.761, 6.966], [3.057, 0.233, 0.685], [4.812, 7.393, 4.236], [8.262, 5.869, 4.835], [6.316, 0.168, 4.695], [1.989, 1.41, 7.457], [1.85, 6.599, 0.408], [5.843, 6.22, 6.195], [9.397, 5.99, 2.402], [1.018, 5.768, 4.66], [3.461, 0.428, 4.707], [4.844, 5.105, 0.86], [8.616, 2.945, 8.87], [3.591, 7.371, 1.898], [8.603, 9.715, 6.103], [0.404, 3.277, 1.196], [8.799, 7.796, 0.081], [2.355, 4.761, 2.526], [1.808, 8.762, 6.281], [9.422, 5.384, 9.562], [0.849, 8.509, 1.751], [2.005, 4.24, 7.356], [2.748, 3.943, 0.236], [4.147, 0.33, 7.736], [9.374, 2.487, 6.455], [6.073, 4.791, 4.061], [4.58, 8.049, 9.584], [2.935, 6.654, 7.476], [4.911, 2.039, 9.715], [5.906, 2.103, 2.486], [1.896, 8.719, 8.805], [6.728, 9.402, 9.455]], "Si": [[1.656, 7.642, 7.56], [7.035, 0.134, 6.233], [6.152, 5.204, 7.417], [7.515, 4.47, 5.026], [2.0, 3.38, 1.589], [8.005, 2.732, 7.369], [3.306, 5.11, 6.989], [7.604, 8.604, 0.888], [9.534, 6.395, 3.952], [4.999, 8.085, 1.408], [9.678, 9.245, 2.929], [5.01, 5.924, 4.834], [8.915, 3.922, 0.365]]}}, "structure_relaxed_by_dft": {"cubic_cell_side_angstrom": 9.801, "positions_angstrom": {"Al": [[5.94, 7.936, 8.479], [6.872, 3.526, 2.727], [2.185, 4.584, 4.348], [8.706, 6.6, 8.459], [2.181, 1.49, 3.786], [1.323, 2.859, 6.673], [2.965, 0.302, 6.361], [2.344, 8.34, 0.774], [2.724, 0.489, 8.812], [0.205, 6.771, 1.025], [9.764, 8.482, 5.838], [9.591, 2.252, 4.556], [6.707, 0.599, 2.938], [4.325, 1.317, 1.593], [4.402, 3.77, 9.506], [3.145, 5.716, 1.219], [5.712, 0.918, 8.532], [6.527, 5.71, 0.676], [4.779, 9.098, 4.106]], "N": [[3.652, 5.082, 5.308], [6.85, 1.51, 7.25], [9.532, 8.048, 4.121], [4.678, 4.527, 7.888], [0.498, 0.815, 3.668], [8.057, 3.128, 4.09], [0.039, 7.263, 7.253], [7.339, 4.179, 6.717], [5.103, 9.53, 2.322], [6.529, 7.373, 1.438], [8.162, 9.638, 2.117], [7.451, 4.227, 1.171], [1.595, 2.895, 4.855], [2.909, 2.205, 2.313], [6.842, 6.267, 8.618]], "O": [[6.239, 8.746, 6.978], [3.058, 0.23, 0.672], [4.832, 7.389, 4.227], [8.262, 5.847, 4.818], [6.322, 0.156, 4.692], [2.007, 1.413, 7.45], [1.846, 6.607, 0.407], [5.848, 6.236, 6.208], [9.425, 5.974, 2.407], [1.001, 5.75, 4.689], [3.473, 0.413, 4.697], [4.834, 5.108, 0.866], [8.609, 2.972, 8.88], [3.582, 7.382, 1.897], [8.616, 9.746, 6.077], [0.392, 3.284, 1.226], [8.788, 7.792, 0.088], [2.335, 4.756, 2.527], [1.811, 8.76, 6.271], [9.422, 5.391, 9.567], [0.838, 8.497, 1.752], [1.998, 4.249, 7.363], [2.734, 3.957, 0.236], [4.158, 0.311, 7.732], [9.38, 2.5, 6.458], [6.082, 4.791, 4.068], [4.566, 8.023, 9.576], [2.921, 6.661, 7.471], [4.897, 2.04, 9.714], [5.887, 2.105, 2.481], [1.88, 8.72, 8.799], [6.714, 9.405, 9.467]], "Si": [[1.641, 7.65, 7.546], [7.052, 0.132, 6.238], [6.163, 5.21, 7.418], [7.533, 4.445, 5.015], [1.996, 3.381, 1.584], [8.021, 2.738, 7.374], [3.297, 5.116, 6.993], [7.6, 8.615, 0.898], [9.538, 6.387, 3.958], [4.994, 8.074, 1.397], [9.681, 9.242, 2.934], [5.022, 5.924, 4.849], [8.915, 3.94, 0.387]]}}, "run_times": ["a learned potential's quench at 7 K/ps in LAMMPS, 4 melts to a run, 4 runs (399 atoms): 3,775 to 6,707 s each on 4 vCPUs (AMD EPYC).", "a learned potential's quench of 6 small cells in LAMMPS (81 atoms): 365 s on 4 vCPUs (AMD EPYC).", "r²SCAN relaxation, 6 runs (79 to 81 atoms): 22 to 42 s each on 16 vCPUs (Intel Xeon).", "r²SCAN single point, 6 runs (79 to 81 atoms): 8 to 13 s each on 16 vCPUs (Intel Xeon).", "HSE06 single point, 6 runs (79 to 81 atoms): 20 to 28 s each on 16 vCPUs (Intel Xeon)."]}